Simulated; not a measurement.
{"formula": "PmAsO4", "space_group": "I4_1/amd", "property": "orbital make-up of the electronic states", "method": {"name": "r²SCAN, with Löwdin's projections of the states", "program": "our DFT code", "known_error": "In our tests on 61 crystals, our DFT code and VASP agreed within 0.05 eV on a centre and 1 point on a share nine times in ten, but another choice of orbitals often changes a share by 10 to 60% of itself, and typically moves a centre by 0.1 eV, or by 0.3 for an early metal's d and 0.7 for a metal's p."}, "notes": ["Our DFT code projects the states on free atoms' orbitals, made orthogonal by Löwdin's method, and our own script averages over energy, so counts and shares are approximate.", "A shell's centre is the mean energy of the middle 80% of its filled states, over all its element's atoms, and its marks are the means around their 10% and 90% points. Its count includes its share of the bonds, so a formally empty shell has one too.", "What a shell has below the lowest energy that is counted, as in the 2s bands of N, O and F, is left out, so its count can be short.", "Energies are from the valence-band top, and states are counted down to −12 eV, or −17 for As 4s. A shell may have gaps between its marks, so its centre is a mean and needn't be a level. Weight in a distant band can pull a mark far out, and the centre too.", "The shares of the highest filled and the lowest empty state are means over any states that are degenerate with them. Those within 0.3 eV can differ, since a flatter band nearby can outweigh that state.", "The d shell of Pm is wide enough to take in part of the neighbours' states, so its weight in the filled states can be too high.", "The remaining notes are on the crystal's structure and ground state.", "Pm is calculated as trivalent, with its 4f electrons held in the core, so their moment and levels are left out. Its PAW file is pslibrary's, regenerated with an added f projector that was set by agreement with VASP.", "The gap in r²SCAN is usually too narrow, but the 4f levels that are left out, above all Pr's and Tb's, can really lie inside a wide gap, and make the real one narrower still."], "caution": "Some of these results are doubtful; see the notes after them.", "structure": {"origin_choice": 2, "cell": {"a": 7.247, "c": 6.421}, "sites": [["Pm", "4a", 0, 0.75, 0.125], ["As", "4b", 0, 0.25, 0.375], ["O", "16h", 0, 0.0713, 0.2061]], "relaxed_in": "r²SCAN", "starting_structure": "a guess, made by putting other elements into another crystal's structure, and relaxing or resizing it with learned potentials"}, "values": {"filled_shells": {"Pm 5d": {"electrons_per_atom": 1.1, "centre_eV": -2.59, "lower_mark_eV": -5.3, "upper_mark_eV": -0.9}, "As 4s": {"electrons_per_atom": 0.6, "centre_eV": -7.74, "lower_mark_eV": -10.9, "upper_mark_eV": -7.4}, "As 4p": {"electrons_per_atom": 1.2, "centre_eV": -4.24, "lower_mark_eV": -4.7, "upper_mark_eV": -3.1}, "O 2p": {"electrons_per_atom": 4.9, "centre_eV": -1.85, "lower_mark_eV": -4.9, "upper_mark_eV": -0.4}}, "shares_within_0.3_eV_of_the_valence_band_top_percent": {"O 2p": 98, "Pm 5d": 1, "the rest": 2}, "shares_within_0.3_eV_of_the_conduction_band_bottom_percent": {"As 4s": 25, "O 2p": 19, "Pm 5d": 8, "the rest": 48}, "shares_of_the_highest_filled_state_percent": {"O 2p": 99, "the rest": 1}, "shares_of_the_lowest_empty_state_percent": {"As 4s": 25, "O 2p": 16, "Pm 5d": 8, "the rest": 51}}, "ground_state": {"method": "r²SCAN", "program": "our DFT code", "energy_above_hull_meV_per_atom": 0, "magnetic_order_without_4f_moments": "none"}, "notes_on_the_results": {"notes": ["The rest of the states lies in shells that aren't named, such as most elements' outer s, or in no orbital, as between the atoms. At the conduction-band bottom it is so large that the named shells are a poor description. Most metals' empty p shells aren't projected on, so their neighbours' counts and shares take in part of that weight."]}, "run_times": {"this_property": ["Our DFT code, r²SCAN single point with density of states (12 atoms, 5×5×5 k-mesh, 12×12×12 k-mesh for the density of states): 22 s on 16 vCPUs (Intel Xeon)."]}}